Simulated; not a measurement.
{"series": "Adsorption of chlorinating gases on amorphous HfO₂ with 6.7 F per nm²", "what_changes": "the gas", "about": "These values are gathered from the members' own records, and the series may have further members that aren't given here. A pair of members is compared in the methods that have both. The methods disagree on it if two put it in opposite orders, each by more than any stated margin, and it's otherwise too close to tell if one is within that margin. Signs are counted likewise. A percentage is null where the mean size is within the margin. Agreement between methods doesn't show that they're right.", "quantities": [{"quantity": "adsorption energy, in eV", "methods_and_checks": ["Plane-wave PAW DFT, with one adsorbate in a periodic slab's cell. A learned potential proposed the poses, r²SCAN+rVV10 relaxed the best, and the other functionals took its lowest structure, which they relaxed again on metals and left as it was elsewhere, so another form may be lower in them. Each value is for the lowest structure found in which the adsorbate stays whole, counted from the clean slab and the free adsorbate, and is negative for binding. A member that reacted in every start, or in effect in its lowest structure, is missing. Reactions weren't searched for and no barrier was calculated, so a member with no remark on a lower product may be only metastable too. Members can also differ in their cell, as each one's coverage shows, and unlike surfaces in their slab's thickness and in how fully they're ended."], "members": [{"member": "HCl", "note": "0.8 per nm²; Cl bonded to the surface's Hf at 2.69 Å, hydrogen-bonded, with 1 Hf–F bond of the slab opened; counted from a metastable form of the clean slab; the search also met a lower product of a reaction, at -1.43 eV in r²SCAN+rVV10; its class is unchecked against measurements", "r²SCAN+rVV10": -0.71, "rev-vdW-DF2": -0.58, "RPBE-D3": -0.5, "HSE06-D3": -0.7, "ωB97M-V": -0.56}, {"member": "Cl2", "note": "0.8 per nm²; Cl bonded to the surface's Hf at 3.07 Å, reaching below the outermost atoms; counted from a metastable form of the clean slab; its class is unchecked against measurements", "r²SCAN+rVV10": -0.67, "rev-vdW-DF2": -0.55, "RPBE-D3": -0.43, "HSE06-D3": -0.62, "ωB97M-V": -0.59}, {"member": "BCl3", "note": "0.8 per nm²; Cl bonded to the surface's Hf at 2.62 Å, reaching below the outermost atoms; counted from a metastable form of the clean slab; its class is unchecked against measurements", "r²SCAN+rVV10": -1.52, "rev-vdW-DF2": -1.2, "RPBE-D3": -0.97, "HSE06-D3": -1.65, "ωB97M-V": -1.62}], "agreement": {"margin": 0.05, "all methods": {"on_each_member's_sign": {"agree": 3, "disagree": 0}, "on_each_pair's_order": {"agree": 2, "disagree": 0, "too_close_to_tell": 1}}, "rev-vdW-DF2 against r²SCAN+rVV10": {"on_each_member's_sign": {"agree": 3, "disagree": 0}, "on_each_pair's_order": {"agree": 2, "disagree": 0, "too_close_to_tell": 1}, "mean_difference": 0.19, "mean_absolute_difference_as_percent_of_the_mean_size": 19.7, "mean_absolute_difference_in_changes_between_members_as_percent_of_their_mean_size": 23.5}, "RPBE-D3 against r²SCAN+rVV10": {"on_each_member's_sign": {"agree": 3, "disagree": 0}, "on_each_pair's_order": {"agree": 2, "disagree": 0, "too_close_to_tell": 1}, "mean_difference": 0.333, "mean_absolute_difference_as_percent_of_the_mean_size": 34.5, "mean_absolute_difference_in_changes_between_members_as_percent_of_their_mean_size": 40.0}, "HSE06-D3 against r²SCAN+rVV10": {"on_each_member's_sign": {"agree": 3, "disagree": 0}, "on_each_pair's_order": {"agree": 2, "disagree": 0, "too_close_to_tell": 1}, "mean_difference": -0.0233, "mean_absolute_difference_as_percent_of_the_mean_size": 6.6, "mean_absolute_difference_in_changes_between_members_as_percent_of_their_mean_size": 21.2}, "ωB97M-V against r²SCAN+rVV10": {"on_each_member's_sign": {"agree": 3, "disagree": 0}, "on_each_pair's_order": {"agree": 2, "disagree": 0, "too_close_to_tell": 1}, "mean_difference": 0.0433, "mean_absolute_difference_as_percent_of_the_mean_size": 11.4, "mean_absolute_difference_in_changes_between_members_as_percent_of_their_mean_size": 29.4}}}]}